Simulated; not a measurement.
{"series": "The size of Ta on a site of Hf in crystals with a gap, at the charge 0", "what_changes": "the host", "about": "These values are gathered from the members' own records, and the series may have further members that aren't given here. A pair of members is compared in the methods that have both. The methods disagree on it if two put it in opposite orders, each by more than any stated margin, and it's otherwise too close to tell if one is within that margin. Signs are counted likewise. A percentage is null where the mean size is within the margin. Agreement between methods doesn't show that they're right.", "quantities": [{"quantity": "the relaxation volume, in Å³", "methods_and_checks": ["Plane-wave PAW DFT, from supercells' stresses, with each method on its own lattice. Against measurements, and as a share of their mean size, HSE06 missed the volumes of 12 dopants in Si, Ge, GaAs and diamond by 20% on average, the pressure shifts of 16 levels in Si, Ge, GaAs and InP by 19%, and the traceless dipoles of 6 defects in Si and diamond by 26%, with every clear sign right. Most of those levels' shifts are largely the band's own. No other host was checked, and so no oxide or nitride."], "members": [{"member": "monoclinic HfO2", "HSE06": -1.6, "DD-r²SCAN": -1.0, "r²SCAN": -1.2}, {"member": "polar Hf0.5Zr0.5O2 with its cations ordered", "HSE06": -1.7, "DD-r²SCAN": -1.4, "r²SCAN": -1.5}, {"member": "polar orthorhombic HfO2", "HSE06": -1.9, "DD-r²SCAN": -1.6, "r²SCAN": -1.7}], "agreement": {"margin": 0.7, "all methods": {"on_each_member's_sign": {"agree": 3, "disagree": 0}, "on_each_pair's_order": {"agree": 0, "disagree": 0, "too_close_to_tell": 3}}, "DD-r²SCAN against HSE06": {"on_each_member's_sign": {"agree": 3, "disagree": 0}, "on_each_pair's_order": {"agree": 0, "disagree": 0, "too_close_to_tell": 3}, "mean_difference": 0.4, "mean_absolute_difference_as_percent_of_the_mean_size": 23.1, "mean_absolute_difference_in_changes_between_members_as_percent_of_their_mean_size": null}, "r²SCAN against HSE06": {"on_each_member's_sign": {"agree": 3, "disagree": 0}, "on_each_pair's_order": {"agree": 0, "disagree": 0, "too_close_to_tell": 3}, "mean_difference": 0.267, "mean_absolute_difference_as_percent_of_the_mean_size": 15.4, "mean_absolute_difference_in_changes_between_members_as_percent_of_their_mean_size": null}}}]}